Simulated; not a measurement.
{"formula": "SrBAsO5", "space_group": "P3_121", "property": "lattice thermal conductivity", "of": {"temperature_K": 300}, "method": {"name": "harmonic phonons by finite displacements in r²SCAN", "program": "Our DFT code for the forces and phonopy 4.13 for the interpolation, with our own scripts for the force constants and sums", "known_error": "In our tests of r²SCAN, 11 of 136 crystals with a measured structure had an imaginary mode, and in 7 crystals whose lowest mode was at 20i to 73i cm⁻¹, VASP's lay within 9 cm⁻¹ of it."}, "notes": ["The remaining notes are on the crystal's structure and ground state.", "The gap in r²SCAN is typically 20 to 30% too narrow, by our tests."], "caution": "Some of these results are doubtful; see the notes after them.", "structure": {"cell": {"a": 7.049, "c": 6.962}, "sites": [["Sr", "3a", 0.3933, 0, "1/3"], ["B", "3a", 0.8988, 0, "1/3"], ["As", "3b", 0.4105, 0, "5/6"], ["O", "3b", 0.9685, 0, "5/6"], ["O", "6c", 0.145, 0.6, 0.3284], ["O", "6c", 0.153, 0.3371, 0.0235]], "relaxed_in": "r²SCAN", "starting_structure": "a guess, made by putting other elements into another crystal's structure, and relaxing or resizing it with learned potentials"}, "values": {"conductivity_W_per_m_K": null}, "ground_state": {"method": "r²SCAN", "program": "our DFT code", "energy_above_hull_meV_per_atom": 0, "magnetic_order": "none"}, "notes_on_the_results": {"notes": ["No conductivity was calculated, since the Boltzmann equation needs every phonon to be real.", "There are imaginary modes at 2 of the 4 wavevectors that were calculated. The lowest calculated mode is 72i cm⁻¹ at Γ. It has 92% of its kinetic energy on O. O moves furthest. So the crystal would distort at 0 K, unless zero-point motion prevents it. Heat can make such a structure stable, which harmonic phonons can't show."]}, "run_times": {"this_property": ["Our DFT code, r²SCAN single point (24 atoms, 48 k-points): 25 s on 4 vCPUs (AMD EPYC).", "Our DFT code, r²SCAN single point, 115 runs: from 8 s (24 atoms, 48 k-points) to 24 s (48 atoms, 24 k-points) on 16 vCPUs, summing to 34 min.", "Our DFT code, r²SCAN DFPT permittivity and Born charges with their ground state (24 atoms, 48 k-points, further k-points of its own for the field's response): 17 s on 16 vCPUs (AMD EPYC).", "phonopy, phonon spectrum and thermal properties from given force constants (24 atoms): 6 s on 4 vCPUs (AMD EPYC).", "phonopy, phonon density of states from given force constants (24 atoms): 4 s on 4 vCPUs (AMD EPYC).", "Together these used 9.2 vCPU-hours."]}}